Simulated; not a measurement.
{"series": "On Mo(110) with an adatom, one Mo atom takes one CO after another", "what_changes": "their number", "about": "These values are gathered from the members' own records, and the series may have further members that aren't given here. A pair of members is compared in the methods that have both. The methods disagree on it if two put it in opposite orders, each by more than any stated margin, and it's otherwise too close to tell if one is within that margin. Signs are counted likewise. A percentage is null where the mean size is within the margin. Agreement between methods doesn't show that they're right.", "quantities": [{"quantity": "the energy to take up the last ligand, in eV", "methods_and_checks": ["A model of a step in thermal atomic layer etching. Materials and reagents are varied systematically, so this pair needn't be a known or workable etch. Each value is the energy of its equation's right side less the left, so a large positive one is a very unfavourable step. What isn't in square brackets is a gas. Each gas is the one written molecule, though some would condense or form dimers, as those of Al and Ga do strongly. Plane-wave PAW DFT, with no zero-point terms. Learned potentials proposed the structures, r²SCAN+rVV10 converged them, and any other method is a single point on those. RPBE has no dispersion term, so can put a state that dispersion binds, as it does a large adsorbed molecule, far too high. This sort of step hasn't been checked against measurements on surfaces."], "members": [{"member": "1", "note": "[surface] + CO → [Mo with 1 CO]. No carbonyl was checked against measurements, and these methods may all bind CO far too strongly. The hybrids bind two CO to gaseous CoCl₂, NiCl₂ and CuCl 24 to 59% more weakly than r²SCAN+rVV10 does. The surface has reduced one CO or more, by their Bader charges. With 1 CO, a CO is bound side-on, by its O too.", "r²SCAN+rVV10": -2.42, "rev-vdW-DF2": -2.2, "RPBE": -1.62}, {"member": "2", "note": "[Mo with 1 CO] + CO → [Mo with 2 CO]. No carbonyl was checked against measurements, and these methods may all bind CO far too strongly. The hybrids bind two CO to gaseous CoCl₂, NiCl₂ and CuCl 24 to 59% more weakly than r²SCAN+rVV10 does. The surface has reduced one CO or more, by their Bader charges. With 1 CO, a CO is bound side-on, by its O too. With 2 CO, a ligand lies over 0.3 Å nearer to a terrace atom than to the adatom, but still has a bond to both. With 2 CO, a CO is bound side-on, by its O too.", "r²SCAN+rVV10": -3.09, "rev-vdW-DF2": -2.84, "RPBE": -2.09}, {"member": "3", "note": "[Mo with 2 CO] + CO → [Mo with 3 CO]. No carbonyl was checked against measurements, and these methods may all bind CO far too strongly. The hybrids bind two CO to gaseous CoCl₂, NiCl₂ and CuCl 24 to 59% more weakly than r²SCAN+rVV10 does. With 2 CO, a ligand lies over 0.3 Å nearer to a terrace atom than to the adatom, but still has a bond to both. The surface has reduced one CO or more, by their Bader charges. With 2 CO, a CO is bound side-on, by its O too. With 3 CO, a ligand lies over 0.3 Å nearer to a terrace atom than to the adatom, but still has a bond to both. With 3 CO, a CO is bound side-on, by its O too. By a learned potential, the surface with 3 CO on its Mo atom is metastable by about 0.3 eV.", "r²SCAN+rVV10": -2.16, "rev-vdW-DF2": -2.0, "RPBE": -1.38}, {"member": "4", "note": "[Mo with 3 CO] + CO → [Mo with 4 CO]. No carbonyl was checked against measurements, and these methods may all bind CO far too strongly. The hybrids bind two CO to gaseous CoCl₂, NiCl₂ and CuCl 24 to 59% more weakly than r²SCAN+rVV10 does. With 3 CO, a ligand lies over 0.3 Å nearer to a terrace atom than to the adatom, but still has a bond to both. The surface has reduced one CO or more, by their Bader charges. With 3 CO, a CO is bound side-on, by its O too. With 4 CO, a ligand lies over 0.3 Å nearer to a terrace atom than to the adatom, but still has a bond to both. With 4 CO, a CO is bound side-on, by its O too. By a learned potential, the surface with 3 CO on its Mo atom is metastable by about 0.3 eV.", "r²SCAN+rVV10": -2.3, "rev-vdW-DF2": -2.15, "RPBE": -1.47}, {"member": "5", "note": "[Mo with 4 CO] + CO → [Mo with 5 CO]. No carbonyl was checked against measurements, and these methods may all bind CO far too strongly. The hybrids bind two CO to gaseous CoCl₂, NiCl₂ and CuCl 24 to 59% more weakly than r²SCAN+rVV10 does. With 4 CO, a ligand lies over 0.3 Å nearer to a terrace atom than to the adatom, but still has a bond to both. The surface has reduced one CO or more, by their Bader charges. With 4 CO, a CO is bound side-on, by its O too. With 5 CO, a ligand lies over 0.3 Å nearer to a terrace atom than to the adatom, but still has a bond to both. With 5 CO, a CO is bound side-on, by its O too. By a learned potential, the surface with 5 CO on its Mo atom is metastable by about 0.3 eV.", "r²SCAN+rVV10": -1.56, "rev-vdW-DF2": -1.5, "RPBE": -1.14}, {"member": "6", "note": "[Mo with 5 CO] + CO → [Mo with 6 CO]. No carbonyl was checked against measurements, and these methods may all bind CO far too strongly. The hybrids bind two CO to gaseous CoCl₂, NiCl₂ and CuCl 24 to 59% more weakly than r²SCAN+rVV10 does. With 5 CO, a ligand lies over 0.3 Å nearer to a terrace atom than to the adatom, but still has a bond to both. The surface has reduced one CO or more, by their Bader charges. With 5 CO, a CO is bound side-on, by its O too. With 6 CO, a ligand lies over 0.3 Å nearer to a terrace atom than to the adatom, but still has a bond to both. With 6 CO, a CO is bound side-on, by its O too. By a learned potential, the surface with 6 CO on its Mo atom is metastable by about 1.3 eV.", "r²SCAN+rVV10": -0.28, "rev-vdW-DF2": -0.23, "RPBE": 0.1}], "agreement": {"margin": 0.03, "all methods but RPBE": {"on_each_member's_sign": {"agree": 6, "disagree": 0}, "on_each_pair's_order": {"agree": 15, "disagree": 0}}, "all methods": {"on_each_member's_sign": {"agree": 5, "disagree": 1}, "on_each_pair's_order": {"agree": 15, "disagree": 0}}, "rev-vdW-DF2 against r²SCAN+rVV10": {"on_each_member's_sign": {"agree": 6, "disagree": 0}, "on_each_pair's_order": {"agree": 15, "disagree": 0}, "mean_difference": 0.148, "mean_absolute_difference_as_percent_of_the_mean_size": 7.5, "mean_absolute_difference_in_changes_between_members_as_percent_of_their_mean_size": 8.9}, "RPBE against r²SCAN+rVV10": {"on_each_member's_sign": {"agree": 5, "disagree": 1}, "on_each_pair's_order": {"agree": 15, "disagree": 0}, "mean_difference": 0.702, "mean_absolute_difference_as_percent_of_the_mean_size": 35.6, "mean_absolute_difference_in_changes_between_members_as_percent_of_their_mean_size": 25.9}}}, {"quantity": "the energy for the atom to leave with its ligands, in eV", "methods_and_checks": ["A model of a step in thermal atomic layer etching. Materials and reagents are varied systematically, so this pair needn't be a known or workable etch. Each value is the energy of its equation's right side less the left, so a large positive one is a very unfavourable step. What isn't in square brackets is a gas. Each gas is the one written molecule, though some would condense or form dimers, as those of Al and Ga do strongly. Plane-wave PAW DFT, with no zero-point terms. Learned potentials proposed the structures, r²SCAN+rVV10 converged them, and any other method is a single point on those. RPBE has no dispersion term, so can put a state that dispersion binds, as it does a large adsorbed molecule, far too high. This sort of step hasn't been checked against measurements on surfaces."], "members": [{"member": "1", "note": "[Mo with 1 CO] → [flat surface] + Mo(CO). No carbonyl was checked against measurements, and these methods may all bind CO far too strongly. The hybrids bind two CO to gaseous CoCl₂, NiCl₂ and CuCl 24 to 59% more weakly than r²SCAN+rVV10 does. The surface has reduced one CO or more, by their Bader charges. With 1 CO, a CO is bound side-on, by its O too.", "r²SCAN+rVV10": 6.77, "rev-vdW-DF2": 6.94, "RPBE": 5.6}, {"member": "2", "note": "[Mo with 2 CO] → [flat surface] + Mo(CO)₂. No carbonyl was checked against measurements, and these methods may all bind CO far too strongly. The hybrids bind two CO to gaseous CoCl₂, NiCl₂ and CuCl 24 to 59% more weakly than r²SCAN+rVV10 does. With 2 CO, a ligand lies over 0.3 Å nearer to a terrace atom than to the adatom, but still has a bond to both. The surface has reduced one CO or more, by their Bader charges. With 2 CO, a CO is bound side-on, by its O too.", "r²SCAN+rVV10": 7.72, "rev-vdW-DF2": 7.4, "RPBE": 5.62}, {"member": "3", "note": "[Mo with 3 CO] → [flat surface] + Mo(CO)₃. No carbonyl was checked against measurements, and these methods may all bind CO far too strongly. The hybrids bind two CO to gaseous CoCl₂, NiCl₂ and CuCl 24 to 59% more weakly than r²SCAN+rVV10 does. With 3 CO, a ligand lies over 0.3 Å nearer to a terrace atom than to the adatom, but still has a bond to both. The surface has reduced one CO or more, by their Bader charges. With 3 CO, a CO is bound side-on, by its O too. By a learned potential, the surface with 3 CO on its Mo atom is metastable by about 0.3 eV.", "r²SCAN+rVV10": 6.96, "rev-vdW-DF2": 6.41, "RPBE": 4.29}, {"member": "4", "note": "[Mo with 4 CO] → [flat surface] + Mo(CO)₄. No carbonyl was checked against measurements, and these methods may all bind CO far too strongly. The hybrids bind two CO to gaseous CoCl₂, NiCl₂ and CuCl 24 to 59% more weakly than r²SCAN+rVV10 does. With 4 CO, a ligand lies over 0.3 Å nearer to a terrace atom than to the adatom, but still has a bond to both. The surface has reduced one CO or more, by their Bader charges. With 4 CO, a CO is bound side-on, by its O too.", "r²SCAN+rVV10": 7.44, "rev-vdW-DF2": 6.8, "RPBE": 4.24}, {"member": "5", "note": "[Mo with 5 CO] → [flat surface] + Mo(CO)₅. No carbonyl was checked against measurements, and these methods may all bind CO far too strongly. The hybrids bind two CO to gaseous CoCl₂, NiCl₂ and CuCl 24 to 59% more weakly than r²SCAN+rVV10 does. With 5 CO, a ligand lies over 0.3 Å nearer to a terrace atom than to the adatom, but still has a bond to both. The surface has reduced one CO or more, by their Bader charges. With 5 CO, a CO is bound side-on, by its O too. By a learned potential, the surface with 5 CO on its Mo atom is metastable by about 0.3 eV.", "r²SCAN+rVV10": 7.18, "rev-vdW-DF2": 6.54, "RPBE": 3.89}, {"member": "6", "note": "[Mo with 6 CO] → [flat surface] + Mo(CO)₆. No carbonyl was checked against measurements, and these methods may all bind CO far too strongly. The hybrids bind two CO to gaseous CoCl₂, NiCl₂ and CuCl 24 to 59% more weakly than r²SCAN+rVV10 does. With 6 CO, a ligand lies over 0.3 Å nearer to a terrace atom than to the adatom, but still has a bond to both. The surface has reduced one CO or more, by their Bader charges. With 6 CO, a CO is bound side-on, by its O too. By a learned potential, the surface with 6 CO on its Mo atom is metastable by about 1.3 eV.", "r²SCAN+rVV10": 5.62, "rev-vdW-DF2": 4.96, "RPBE": 2.29}], "agreement": {"margin": 0.03, "all methods but RPBE": {"on_each_member's_sign": {"agree": 6, "disagree": 0}, "on_each_pair's_order": {"agree": 12, "disagree": 3}}, "all methods": {"on_each_member's_sign": {"agree": 6, "disagree": 0}, "on_each_pair's_order": {"agree": 9, "disagree": 5, "too_close_to_tell": 1}}, "rev-vdW-DF2 against r²SCAN+rVV10": {"on_each_member's_sign": {"agree": 6, "disagree": 0}, "on_each_pair's_order": {"agree": 12, "disagree": 3}, "mean_difference": -0.44, "mean_absolute_difference_as_percent_of_the_mean_size": 7.1, "mean_absolute_difference_in_changes_between_members_as_percent_of_their_mean_size": 40.8}, "RPBE against r²SCAN+rVV10": {"on_each_member's_sign": {"agree": 6, "disagree": 0}, "on_each_pair's_order": {"agree": 9, "disagree": 5, "too_close_to_tell": 1}, "mean_difference": -2.63, "mean_absolute_difference_as_percent_of_the_mean_size": 37.8, "mean_absolute_difference_in_changes_between_members_as_percent_of_their_mean_size": 117.0}}}, {"quantity": "the energy of the whole removal from this site, in eV", "methods_and_checks": ["A model of a step in thermal atomic layer etching. Materials and reagents are varied systematically, so this pair needn't be a known or workable etch. Each value is the energy of its equation's right side less the left, so a large positive one is a very unfavourable step. What isn't in square brackets is a gas. Each gas is the one written molecule, though some would condense or form dimers, as those of Al and Ga do strongly. Plane-wave PAW DFT, with no zero-point terms. Learned potentials proposed the structures, r²SCAN+rVV10 converged them, and any other method is a single point on those. RPBE has no dispersion term, so can put a state that dispersion binds, as it does a large adsorbed molecule, far too high. This sort of step hasn't been checked against measurements on surfaces."], "members": [{"member": "1", "note": "[surface] + CO → [flat surface] + Mo(CO). No carbonyl was checked against measurements, and these methods may all bind CO far too strongly. The hybrids bind two CO to gaseous CoCl₂, NiCl₂ and CuCl 24 to 59% more weakly than r²SCAN+rVV10 does.", "r²SCAN+rVV10": 4.35, "rev-vdW-DF2": 4.74, "RPBE": 3.98}, {"member": "2", "note": "[surface] + 2 CO → [flat surface] + Mo(CO)₂. No carbonyl was checked against measurements, and these methods may all bind CO far too strongly. The hybrids bind two CO to gaseous CoCl₂, NiCl₂ and CuCl 24 to 59% more weakly than r²SCAN+rVV10 does.", "r²SCAN+rVV10": 2.21, "rev-vdW-DF2": 2.36, "RPBE": 1.9}, {"member": "3", "note": "[surface] + 3 CO → [flat surface] + Mo(CO)₃. No carbonyl was checked against measurements, and these methods may all bind CO far too strongly. The hybrids bind two CO to gaseous CoCl₂, NiCl₂ and CuCl 24 to 59% more weakly than r²SCAN+rVV10 does.", "r²SCAN+rVV10": -0.72, "rev-vdW-DF2": -0.63, "RPBE": -0.81}, {"member": "4", "note": "[surface] + 4 CO → [flat surface] + Mo(CO)₄. No carbonyl was checked against measurements, and these methods may all bind CO far too strongly. The hybrids bind two CO to gaseous CoCl₂, NiCl₂ and CuCl 24 to 59% more weakly than r²SCAN+rVV10 does.", "r²SCAN+rVV10": -2.54, "rev-vdW-DF2": -2.39, "RPBE": -2.33}, {"member": "5", "note": "[surface] + 5 CO → [flat surface] + Mo(CO)₅. No carbonyl was checked against measurements, and these methods may all bind CO far too strongly. The hybrids bind two CO to gaseous CoCl₂, NiCl₂ and CuCl 24 to 59% more weakly than r²SCAN+rVV10 does.", "r²SCAN+rVV10": -4.35, "rev-vdW-DF2": -4.15, "RPBE": -3.82}, {"member": "6", "note": "[surface] + 6 CO → [flat surface] + Mo(CO)₆. No carbonyl was checked against measurements, and these methods may all bind CO far too strongly. The hybrids bind two CO to gaseous CoCl₂, NiCl₂ and CuCl 24 to 59% more weakly than r²SCAN+rVV10 does.", "r²SCAN+rVV10": -6.19, "rev-vdW-DF2": -5.95, "RPBE": -5.31}], "agreement": {"margin": 0.03, "all methods but RPBE": {"on_each_member's_sign": {"agree": 6, "disagree": 0}, "on_each_pair's_order": {"agree": 15, "disagree": 0}}, "all methods": {"on_each_member's_sign": {"agree": 6, "disagree": 0}, "on_each_pair's_order": {"agree": 15, "disagree": 0}}, "rev-vdW-DF2 against r²SCAN+rVV10": {"on_each_member's_sign": {"agree": 6, "disagree": 0}, "on_each_pair's_order": {"agree": 15, "disagree": 0}, "mean_difference": 0.203, "mean_absolute_difference_as_percent_of_the_mean_size": 6.0, "mean_absolute_difference_in_changes_between_members_as_percent_of_their_mean_size": 2.5}, "RPBE against r²SCAN+rVV10": {"on_each_member's_sign": {"agree": 6, "disagree": 0}, "on_each_pair's_order": {"agree": 15, "disagree": 0}, "mean_difference": 0.142, "mean_absolute_difference_as_percent_of_the_mean_size": 11.7, "mean_absolute_difference_in_changes_between_members_as_percent_of_their_mean_size": 12.2}}}, {"quantity": "the energy of the whole removal from the bulk crystal, in eV", "methods_and_checks": ["A model of a step in thermal atomic layer etching. Materials and reagents are varied systematically, so this pair needn't be a known or workable etch. Each value is the energy of its equation's right side less the left, so a large positive one is a very unfavourable step. What isn't in square brackets is a gas. Each gas is the one written molecule, though some would condense or form dimers, as those of Al and Ga do strongly. Plane-wave PAW DFT, with no zero-point terms. Learned potentials proposed the structures, r²SCAN+rVV10 converged them, and any other method is a single point on those. RPBE has no dispersion term, so can put a state that dispersion binds, as it does a large adsorbed molecule, far too high. This sort of step hasn't been checked against measurements on surfaces."], "members": [{"member": "1", "note": "[Mo's share of the crystal] + CO → Mo(CO). No carbonyl was checked against measurements, and these methods may all bind CO far too strongly. The hybrids bind two CO to gaseous CoCl₂, NiCl₂ and CuCl 24 to 59% more weakly than r²SCAN+rVV10 does.", "r²SCAN+rVV10": 5.28, "rev-vdW-DF2": 5.62, "RPBE": 4.75}, {"member": "2", "note": "[Mo's share of the crystal] + 2 CO → Mo(CO)₂. No carbonyl was checked against measurements, and these methods may all bind CO far too strongly. The hybrids bind two CO to gaseous CoCl₂, NiCl₂ and CuCl 24 to 59% more weakly than r²SCAN+rVV10 does.", "r²SCAN+rVV10": 3.14, "rev-vdW-DF2": 3.24, "RPBE": 2.67}, {"member": "3", "note": "[Mo's share of the crystal] + 3 CO → Mo(CO)₃. No carbonyl was checked against measurements, and these methods may all bind CO far too strongly. The hybrids bind two CO to gaseous CoCl₂, NiCl₂ and CuCl 24 to 59% more weakly than r²SCAN+rVV10 does.", "r²SCAN+rVV10": 0.22, "rev-vdW-DF2": 0.25, "RPBE": -0.04}, {"member": "4", "note": "[Mo's share of the crystal] + 4 CO → Mo(CO)₄. No carbonyl was checked against measurements, and these methods may all bind CO far too strongly. The hybrids bind two CO to gaseous CoCl₂, NiCl₂ and CuCl 24 to 59% more weakly than r²SCAN+rVV10 does.", "r²SCAN+rVV10": -1.61, "rev-vdW-DF2": -1.51, "RPBE": -1.56}, {"member": "5", "note": "[Mo's share of the crystal] + 5 CO → Mo(CO)₅. No carbonyl was checked against measurements, and these methods may all bind CO far too strongly. The hybrids bind two CO to gaseous CoCl₂, NiCl₂ and CuCl 24 to 59% more weakly than r²SCAN+rVV10 does.", "r²SCAN+rVV10": -3.41, "rev-vdW-DF2": -3.27, "RPBE": -3.05}, {"member": "6", "note": "[Mo's share of the crystal] + 6 CO → Mo(CO)₆. No carbonyl was checked against measurements, and these methods may all bind CO far too strongly. The hybrids bind two CO to gaseous CoCl₂, NiCl₂ and CuCl 24 to 59% more weakly than r²SCAN+rVV10 does.", "r²SCAN+rVV10": -5.26, "rev-vdW-DF2": -5.07, "RPBE": -4.54}], "agreement": {"margin": 0.03, "all methods but RPBE": {"on_each_member's_sign": {"agree": 6, "disagree": 0}, "on_each_pair's_order": {"agree": 15, "disagree": 0}}, "all methods": {"on_each_member's_sign": {"agree": 5, "disagree": 1}, "on_each_pair's_order": {"agree": 15, "disagree": 0}}, "rev-vdW-DF2 against r²SCAN+rVV10": {"on_each_member's_sign": {"agree": 6, "disagree": 0}, "on_each_pair's_order": {"agree": 15, "disagree": 0}, "mean_difference": 0.15, "mean_absolute_difference_as_percent_of_the_mean_size": 4.8, "mean_absolute_difference_in_changes_between_members_as_percent_of_their_mean_size": 2.5}, "RPBE against r²SCAN+rVV10": {"on_each_member's_sign": {"agree": 5, "disagree": 1}, "on_each_pair's_order": {"agree": 15, "disagree": 0}, "mean_difference": -0.0217, "mean_absolute_difference_as_percent_of_the_mean_size": 12.6, "mean_absolute_difference_in_changes_between_members_as_percent_of_their_mean_size": 12.2}}}]}